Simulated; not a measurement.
{"subject": "Diffusion of S along the Σ9 (221)[1-10] symmetric tilt boundary of Ag (fcc)", "series": ["Solutes and the host's own atoms diffusing along the Σ9 (221)[1-10] symmetric tilt boundary of Ag (fcc), in which the moving element changes", "Diffusion of S along grain boundaries of Ag (fcc), in which the boundary changes", "Diffusion of S along the Σ9 (221)[1-10] symmetric tilt boundary of metals, in which the host changes"], "method": "Plane-wave PAW r²SCAN, at a cutoff of 420 eV, with no spin–orbit coupling, zero-point energy, tunnelling or entropy. The periodic cell has 120 sites and one defect, 8.7 Å from its images. Its size is fixed, as are the atoms at its second boundary, 14.0 Å away. The perfect crystal's cell has 108 sites, and meshes that are about as dense. A learned potential proposed the defect's forms and the hops between them, some of several atoms at once, within about 4.5 Å of the boundary. An optimiser of ours then relaxed on r²SCAN's forces the forms that might be lowest, and the forms and saddles of the lowest routes, aiming at 0.03 eV/Å, on 5 k-points and with a Gaussian smearing of 0.25 eV. Those runs had no spin. Hops in which atoms pass from site to site in a ring round the cell were left out. Each relaxed hop was traced from end to end, in steps that move no atom by more than about 1 Å, so a short one may have no points but its ends and its top. No frequencies were calculated. Each energy is a single point on 28 k-points, with a search for lower electronic states, extrapolated from a smearing of 0.15 eV. There the program solves a few k-points and interpolates to the rest, and the search's trials take a coarser mesh. The other methods are such single points on r²SCAN's deciding structures, on 28 k-points, scaled to their own volume of Ag: PBEsol (330 eV, lengths × 0.9869) and RPBE (330 eV, lengths × 1.0255). Lengths, charges and moments are r²SCAN's. A route is a chain of hops that carries S on without end, at least partly along the named direction, and its migration barrier is its highest point over that defect's lowest form. A guest and its vacancy or extra atom travel together, within about half the cell's width, so routes on which they part are left out. Each activation energy counts from the lowest state in its own cell, so where the boundary binds the mover it can have a higher one than the crystal and still carry more. An activation energy adds the cost of forming that defect from the lowest state of S in the same cell, with the host's atoms taken from or given to the perfect crystal.", "known_errors": "In random cases without a gap, a second search, twice as hard and on another potential, changed the easiest direction's value by 0.03 eV on average (2% of the mean value), and by over 0.1 eV in 4 of 32, and the other direction's by 0.02 eV on average (1% of the mean value), and by over 0.1 eV in 3 of 32. In tests, mostly of metals' grain boundaries, a new search in a cell of about twice the area changed the easiest direction's value by 0.15 eV on average (8% of the mean value), and by over 0.1 eV in 7 of 12, and the other direction's by 0.13 eV on average (6% of the mean value), and by over 0.1 eV in 3 of 11. One ordered boundary or interface at 0 K isn't a real one, which is more disordered and has many routes.", "lab_check": "This sort missed its lab check, of activation energies in metals. Differences between guests in one metal were off by 0.41 eV, or 148% of their measured size. Differences between metals' self-diffusion were off by 0.50 eV, or 54% of their measured size. Most guests' measurements are of the triple product, which includes segregation, and were compared with the route's top over the guest in the perfect crystal. The median of three of our higher-energy boundaries stood for a polycrystal. Each was taken in its easiest direction, though a real polycrystal needs the harder ones too.", "clean_boundary": {"method": "r²SCAN", "crystal": "fcc", "sigma": 9, "disorientation_deg": 38.94, "energy_J_m2": 0.464, "excess_volume_A": 0.3, "work_of_separation_J_m2": 1.58, "roomiest_hole_radius_A": 2.25, "roomiest_hole_radius_in_the_bulk_A": 2.05, "repeat_in_coincidence_cells": 1, "found_by": "A search of 3,319 trials on interatomic potentials, ranked by the learned PET-MAD, varied the grains' slide, the boundary's number of atoms and its repeat, at the crystal's composition. r²SCAN relaxed the lowest candidates, and this is the lowest of those that ended soundly, or the simplest that ties with it."}, "doubts": ["Some of these results are doubtful; see the notes after them."], "in_the_perfect_crystal": [{"defect": "S on a site", "searched": {"PET-MAD": {"starts": 5, "forms": 1}, "r²SCAN": {"forms": 1}}, "forms": [{"form": "A", "S": {"neighbours_A": {"Ag": [2.91, 2.91, 2.91, 2.91, 2.92, 2.92, 2.92, 2.92, 2.92, 2.92, 2.92, 2.92]}, "next_atom_beyond_those_A": 4.11, "Voronoi_volume_A3": 17.6, "from_the_nearest_Ag_site_A": 0.01, "Bader_charge_e": -0.69}, "over_the_lowest_form_eV": {"r²SCAN": 0.0}}], "lowest_form_over_the_lowest_state_of_S_here_eV": {"r²SCAN": 0.0, "PBEsol": 0.0, "RPBE": 0.0}}, {"defect": "S in place of Ag, with one Ag vacancy", "searched": {"PET-MAD": {"starts": 20, "forms": 5, "paths": 9}, "r²SCAN": {"forms": 1, "paths": 2}}, "forms": [{"form": "A", "S": {"neighbours_A": {"Ag": [2.71, 2.72, 2.73, 2.73, 2.92, 2.93, 3.08, 3.1, 3.1, 3.1, 3.21]}, "next_atom_beyond_those_A": 3.87, "Voronoi_volume_A3": 19.2, "from_the_nearest_Ag_site_A": 0.34, "Bader_charge_e": -0.69}, "emptiest_Ag_site_before_it_was_emptied": {"neighbours_A": {"Ag": [2.9, 2.9, 2.9, 2.9, 2.9, 2.9, 2.9, 2.9, 2.9, 2.9, 2.9, 2.9]}, "next_atom_beyond_those_A": 4.11, "Voronoi_volume_A3": 17.3}, "nearest_atom_to_that_site_now_A": 2.56, "S_to_that_A": 2.56, "over_the_lowest_form_eV": {"r²SCAN": 0.0}}], "lowest_form_over_the_lowest_state_of_S_here_eV": {"r²SCAN": 0.61, "PBEsol": 0.77, "RPBE": 0.46}, "main_hops": [{"hop": 1, "between_forms": ["A", "A"], "atoms_that_move_A": [["S", 2.22]], "S_at_the_top": {"neighbours_A": {"Ag": [2.56, 2.56, 2.57, 2.57]}, "next_atom_beyond_those_A": 3.2, "Voronoi_volume_A3": 21.3, "Bader_charge_e": -0.69}, "top_over_its_two_ends_eV": {"r²SCAN": [0.16, 0.16]}, "top_over_the_lowest_form_eV": {"r²SCAN": 0.16}}, {"hop": 2, "between_forms": ["A", "A"], "atoms_that_move_A": [["Ag", 2.81]], "Ag_at_the_top": {"neighbours_A": {"S": [2.54], "Ag": [2.7, 2.7, 2.7, 3.12, 3.12, 3.18, 3.18]}, "next_atom_beyond_those_A": 3.73, "Voronoi_volume_A3": 21.7, "Bader_charge_e": 0.13}, "top_over_its_two_ends_eV": {"r²SCAN": [0.53, 0.53]}, "top_over_the_lowest_form_eV": {"r²SCAN": 0.53}}], "lowest_route_in_any_direction": {"hops_in_a_repeat": 4, "repeat_A": 2.9, "highest_hop": 2, "migration_barrier_eV": {"r²SCAN": 0.53, "PBEsol": 0.61, "RPBE": 0.44}}}, {"defect": "S as an interstitial, or on a site beside an interstitial Ag atom", "searched": {"PET-MAD": {"starts": 44, "forms": 3, "paths": 25}, "r²SCAN": {"forms": 2, "paths": 2, "further_tops_looked_at": 2}}, "forms": [{"form": "A", "S": {"neighbours_A": {"Ag": [2.42, 2.42, 2.42, 2.42, 2.42, 2.43]}, "next_atom_beyond_those_A": 3.58, "Voronoi_volume_A3": 14.0, "from_the_nearest_Ag_site_A": 2.05, "Bader_charge_e": -0.67}, "over_the_lowest_form_eV": {"r²SCAN": 0.0}}, {"form": "B", "S": {"neighbours_A": {"Ag": [2.32, 2.32, 2.32, 2.34]}, "next_atom_beyond_those_A": 3.36, "Voronoi_volume_A3": 16.2, "from_the_nearest_Ag_site_A": 1.74, "Bader_charge_e": -0.59}, "over_the_lowest_form_eV": {"r²SCAN": 0.47}}], "lowest_form_over_the_lowest_state_of_S_here_eV": {"r²SCAN": 1.46, "PBEsol": 1.69, "RPBE": 1.12}, "main_hops": [{"hop": 1, "between_forms": ["A", "B"], "atoms_that_move_A": [["S", 1.78]], "S_at_the_top": {"neighbours_A": {"Ag": [2.31, 2.31, 2.32, 2.37]}, "next_atom_beyond_those_A": 3.26, "Voronoi_volume_A3": 16.1, "Bader_charge_e": -0.59}, "top_over_its_two_ends_eV": {"r²SCAN": [0.47, 0.0]}, "top_over_the_lowest_form_eV": {"r²SCAN": 0.47}}], "lowest_route_in_any_direction": {"hops_in_a_repeat": 2, "repeat_A": 2.9, "highest_hop": 1, "migration_barrier_eV": {"r²SCAN": 0.47, "PBEsol": 0.5, "RPBE": 0.37}}}], "at_the_boundary": [{"defect": "S on a site", "searched": {"PET-MAD": {"starts": 22, "forms": 6}, "r²SCAN": {"forms": 2}}, "forms": [{"form": "A", "S": {"height_A": 0.59, "neighbours_A": {"Ag": [2.65, 2.74, 2.76, 2.82, 2.83, 2.86, 2.88, 2.9, 2.91, 2.97]}, "next_atom_beyond_those_A": 3.99, "Voronoi_volume_A3": 17.5, "from_the_nearest_Ag_site_A": 0.07, "Bader_charge_e": -0.71}, "over_the_lowest_form_eV": {"r²SCAN": 0.0}}], "lowest_form_over_the_lowest_state_of_S_here_eV": {"r²SCAN": 0.0, "PBEsol": 0.0, "RPBE": 0.0}}, {"defect": "S in place of Ag, with one Ag vacancy", "searched": {"PET-MAD": {"starts": 132, "forms": 127, "paths": 427}, "r²SCAN": {"forms": 22, "paths": 19, "further_tops_looked_at": 36}}, "forms": [{"form": "A", "S": {"height_A": 0.59, "neighbours_A": {"Ag": [2.6, 2.62, 2.68, 2.71, 2.76, 2.78, 2.87, 2.98]}, "next_atom_beyond_those_A": 3.29, "Voronoi_volume_A3": 17.6, "from_the_nearest_Ag_site_A": 0.17, "Bader_charge_e": -0.72}, "emptiest_Ag_site_before_it_was_emptied": {"height_A": 0.62, "neighbours_A": {"Ag": [2.72, 2.82, 2.83, 2.83, 2.85, 2.85, 2.86, 2.86, 2.9, 2.9]}, "next_atom_beyond_those_A": 3.98, "Voronoi_volume_A3": 17.9}, "nearest_atom_to_that_site_now_A": 1.93, "S_to_that_A": 2.74, "host_atoms_well_off_their_sites": 1, "over_the_lowest_form_eV": {"r²SCAN": 0.0}}, {"form": "B", "S": {"height_A": 0.57, "neighbours_A": {"Ag": [2.54, 2.56, 2.57, 2.58, 2.7, 2.9]}, "next_atom_beyond_those_A": 3.31, "Voronoi_volume_A3": 18.2, "from_the_nearest_Ag_site_A": 0.91, "Bader_charge_e": -0.71}, "emptiest_Ag_site_before_it_was_emptied": {"height_A": 0.62, "neighbours_A": {"Ag": [2.72, 2.82, 2.83, 2.83, 2.85, 2.85, 2.86, 2.86, 2.9, 2.9]}, "next_atom_beyond_those_A": 3.98, "Voronoi_volume_A3": 17.9}, "nearest_atom_to_that_site_now_A": 1.8, "S_to_that_A": 2.03, "host_atoms_well_off_their_sites": 1, "over_the_lowest_form_eV": {"r²SCAN": 0.02}}, {"form": "C", "S": {"height_A": 0.5, "neighbours_A": {"Ag": [2.51, 2.54, 2.57, 2.6, 2.6]}, "next_atom_beyond_those_A": 3.22, "Voronoi_volume_A3": 19.4, "from_the_nearest_Ag_site_A": 1.47, "Bader_charge_e": -0.7}, "emptiest_Ag_site_before_it_was_emptied": {"height_A": 0.62, "neighbours_A": {"Ag": [2.72, 2.82, 2.83, 2.83, 2.85, 2.85, 2.86, 2.86, 2.9, 2.9]}, "next_atom_beyond_those_A": 3.98, "Voronoi_volume_A3": 17.9}, "nearest_atom_to_that_site_now_A": 1.51, "S_to_that_A": 1.51, "over_the_lowest_form_eV": {"r²SCAN": 0.06}}, {"form": "D", "S": {"height_A": 0.6, "neighbours_A": {"Ag": [2.64, 2.67, 2.68, 2.76, 2.77, 2.81, 2.9, 2.93, 3.23]}, "next_atom_beyond_those_A": 3.86, "Voronoi_volume_A3": 18.8, "from_the_nearest_Ag_site_A": 0.2, "Bader_charge_e": -0.71}, "emptiest_Ag_site_before_it_was_emptied": {"height_A": 1.22, "neighbours_A": {"Ag": [2.72, 2.83, 2.83, 2.87, 2.9, 2.9, 2.91, 2.91, 2.93, 2.93]}, "next_atom_beyond_those_A": 3.56, "Voronoi_volume_A3": 18.8}, "nearest_atom_to_that_site_now_A": 2.48, "S_to_that_A": 2.65, "over_the_lowest_form_eV": {"r²SCAN": 0.14}}, {"form": "E", "S": {"height_A": 1.49, "neighbours_A": {"Ag": [2.62, 2.63, 2.72, 2.8, 2.82, 2.99, 3.25, 3.25, 3.26, 3.3, 3.36]}, "next_atom_beyond_those_A": 4.13, "Voronoi_volume_A3": 19.4, "from_the_nearest_Ag_site_A": 0.46, "Bader_charge_e": -0.72}, "emptiest_Ag_site_before_it_was_emptied": {"height_A": 0.62, "neighbours_A": {"Ag": [2.72, 2.82, 2.83, 2.83, 2.85, 2.85, 2.86, 2.86, 2.9, 2.9]}, "next_atom_beyond_those_A": 3.98, "Voronoi_volume_A3": 17.9}, "nearest_atom_to_that_site_now_A": 1.81, "S_to_that_A": 2.44, "host_atoms_well_off_their_sites": 1, "over_the_lowest_form_eV": {"r²SCAN": 0.28}}, {"form": "F", "S": {"height_A": 1.94, "neighbours_A": {"Ag": [2.66, 2.68, 2.73, 2.74, 2.82, 2.82, 2.88, 2.89, 3.19]}, "next_atom_beyond_those_A": 3.88, "Voronoi_volume_A3": 18.7, "from_the_nearest_Ag_site_A": 0.31, "Bader_charge_e": -0.71}, "emptiest_Ag_site_before_it_was_emptied": {"height_A": 2.54, "neighbours_A": {"Ag": [2.85, 2.85, 2.87, 2.87, 2.88, 2.88, 2.9, 2.9, 2.93, 2.93, 2.94]}, "next_atom_beyond_those_A": 4.06, "Voronoi_volume_A3": 18.2}, "nearest_atom_to_that_site_now_A": 1.92, "S_to_that_A": 2.98, "host_atoms_well_off_their_sites": 6, "over_the_lowest_form_eV": {"r²SCAN": 0.31}}, {"form": "G", "S": {"height_A": 1.6, "neighbours_A": {"Ag": [2.64, 2.66, 2.76, 2.76, 2.94, 2.94, 3.09, 3.1, 3.1, 3.14, 3.15]}, "next_atom_beyond_those_A": 3.73, "Voronoi_volume_A3": 18.7, "from_the_nearest_Ag_site_A": 0.22, "Bader_charge_e": -0.7}, "emptiest_Ag_site_before_it_was_emptied": {"height_A": 1.22, "neighbours_A": {"Ag": [2.72, 2.83, 2.83, 2.87, 2.9, 2.9, 2.91, 2.91, 2.93, 2.93]}, "next_atom_beyond_those_A": 3.56, "Voronoi_volume_A3": 18.8}, "nearest_atom_to_that_site_now_A": 2.46, "S_to_that_A": 3.34, "over_the_lowest_form_eV": {"r²SCAN": 0.51}}, {"form": "H", "S": {"height_A": 1.29, "neighbours_A": {"Ag": [2.61, 2.61, 2.62, 2.64, 2.69]}, "next_atom_beyond_those_A": 3.01, "Voronoi_volume_A3": 18.7, "from_the_nearest_Ag_site_A": 0.76, "Bader_charge_e": -0.7}, "emptiest_Ag_site_before_it_was_emptied": {"height_A": 0.62, "neighbours_A": {"Ag": [2.72, 2.82, 2.83, 2.83, 2.85, 2.85, 2.86, 2.86, 2.9, 2.9]}, "next_atom_beyond_those_A": 3.98, "Voronoi_volume_A3": 17.9}, "nearest_atom_to_that_site_now_A": 2.39, "S_to_that_A": 3.39, "over_the_lowest_form_eV": {"r²SCAN": 0.52}}], "lowest_form_over_the_lowest_state_of_S_here_eV": {"r²SCAN": 0.29, "PBEsol": 0.34, "RPBE": 0.19}, "main_hops": [{"hop": 1, "between_forms": ["D", "A"], "atoms_that_move_A": [["Ag", 2.47], ["Ag", 0.89]], "Ag_at_the_top": {"height_A": 0.43, "neighbours_A": {"S": [2.61], "Ag": [2.7, 2.76, 2.82, 2.9, 3.02, 3.03, 3.3]}, "next_atom_beyond_those_A": 3.33, "Voronoi_volume_A3": 20.5, "Bader_charge_e": 0.12}, "top_over_its_two_ends_eV": {"r²SCAN": [0.11, 0.24]}, "top_over_the_lowest_form_eV": {"r²SCAN": 0.24}}, {"hop": 2, "between_forms": ["D", "A"], "atoms_that_move_A": [["S", 2.57], ["Ag", 2.52], ["Ag", 0.8]], "S_at_the_top": {"height_A": 0.56, "neighbours_A": {"Ag": [2.6, 2.61, 2.69, 2.69, 2.73, 2.84, 2.87, 2.9]}, "next_atom_beyond_those_A": 3.42, "Voronoi_volume_A3": 17.6, "Bader_charge_e": -0.71}, "top_over_its_two_ends_eV": {"r²SCAN": [0.11, 0.25]}, "top_over_the_lowest_form_eV": {"r²SCAN": 0.25}}, {"hop": 3, "between_forms": ["D", "D"], "atoms_that_move_A": [["Ag", 2.67]], "Ag_at_the_top": {"height_A": 0.49, "neighbours_A": {"S": [2.5], "Ag": [2.75, 2.78, 2.89, 2.96, 3.05, 3.21, 3.26]}, "next_atom_beyond_those_A": 3.47, "Voronoi_volume_A3": 22.3, "Bader_charge_e": 0.13}, "top_over_its_two_ends_eV": {"r²SCAN": [0.12, 0.12]}, "top_over_the_lowest_form_eV": {"r²SCAN": 0.25}}, {"hop": 4, "between_forms": ["one that isn't listed", "one that isn't listed"], "atoms_that_move_A": [["Ag", 1.79], ["Ag", 1.7], ["Ag", 1.56], ["Ag", 1.43], ["Ag", 1.42], ["Ag", 1.39]], "Ag_at_the_top": {"height_A": 1.15, "neighbours_A": {"Ag": [2.84, 2.9, 2.92, 2.92, 2.94, 2.98, 3.03, 3.09, 3.1]}, "next_atom_beyond_those_A": 3.45, "Voronoi_volume_A3": 21.4, "Bader_charge_e": 0.05}, "top_over_the_lowest_form_eV": {"r²SCAN": 0.58}}, {"hop": 5, "between_forms": ["H", "F"], "atoms_that_move_A": [["Ag", 1.93], ["Ag", 1.67], ["Ag", 1.59], ["Ag", 1.57], ["Ag", 1.45], ["Ag", 1.39], ["S", 1.05]], "S_at_the_top": {"height_A": 1.87, "neighbours_A": {"Ag": [2.61, 2.64, 2.81, 2.87, 2.88, 2.93, 2.93, 2.95, 3.01]}, "next_atom_beyond_those_A": 3.36, "Voronoi_volume_A3": 18.5, "Bader_charge_e": -0.7}, "top_over_its_two_ends_eV": {"r²SCAN": [0.08, 0.29]}, "top_over_the_lowest_form_eV": {"r²SCAN": 0.6}}, {"hop": 6, "between_forms": ["one that isn't listed", "one that isn't listed"], "atoms_that_move_A": [["Ag", 1.74], ["Ag", 1.56], ["Ag", 1.29], ["Ag", 1.11], ["Ag", 1.07], ["Ag", 1.02]], "Ag_at_the_top": {"height_A": 1.85, "neighbours_A": {"S": [2.59], "Ag": [2.78, 2.79, 2.85, 2.94, 2.98, 3.11, 3.18]}, "next_atom_beyond_those_A": 3.37, "Voronoi_volume_A3": 20.0, "Bader_charge_e": 0.11}, "top_over_the_lowest_form_eV": {"r²SCAN": 0.6}}, {"hop": 7, "between_forms": ["E", "G"], "atoms_that_move_A": [["Ag", 2.64], ["Ag", 1.09]], "Ag_at_the_top": {"height_A": 0.45, "neighbours_A": {"S": [2.6], "Ag": [2.7, 2.78, 2.82, 2.88, 2.89, 3.16, 3.2]}, "next_atom_beyond_those_A": 3.44, "Voronoi_volume_A3": 20.5, "Bader_charge_e": 0.1}, "top_over_its_two_ends_eV": {"r²SCAN": [0.36, 0.12]}, "top_over_the_lowest_form_eV": {"r²SCAN": 0.63}}], "lowest_route_along_[1-10]": {"hops_in_a_repeat": 3, "repeat_A": {"[1-10]": 2.9, "[11-4]": 0.0}, "highest_hop": 3, "migration_barrier_eV": {"r²SCAN": 0.25, "PBEsol": 0.32, "RPBE": 0.21}}, "lowest_route_along_[11-4]": {"highest_hop": 7, "migration_barrier_eV": {"r²SCAN": 0.63, "PBEsol": 0.69, "RPBE": 0.55}}}, {"defect": "S as an interstitial, or on a site beside an interstitial Ag atom", "searched": {"PET-MAD": {"starts": 136, "forms": 34, "paths": 483}, "r²SCAN": {"forms": 8, "paths": 4, "further_tops_looked_at": 7}}, "forms": [{"form": "A", "S": {"height_A": 0.57, "neighbours_A": {"Ag": [2.46, 2.55, 2.56, 2.61, 2.66, 2.66, 2.71, 2.71]}, "next_atom_beyond_those_A": 3.62, "Voronoi_volume_A3": 15.3, "from_the_nearest_Ag_site_A": 2.09, "Bader_charge_e": -0.69}, "over_the_lowest_form_eV": {"r²SCAN": 0.0}}, {"form": "B", "S": {"height_A": 0.22, "neighbours_A": {"Ag": [2.56, 2.57, 2.61, 2.63, 2.67, 2.74]}, "next_atom_beyond_those_A": 3.13, "Voronoi_volume_A3": 17.4, "from_the_nearest_Ag_site_A": 0.67, "Bader_charge_e": -0.69}, "Ag_atom_farthest_off_a_site": {"height_A": 0.62, "neighbours_A": {"Ag": [2.57, 2.59, 2.72, 2.79, 2.82, 2.84, 2.94, 3.1], "S": [2.57]}, "next_atom_beyond_those_A": 3.41, "Voronoi_volume_A3": 16.9, "from_the_nearest_Ag_site_A": 2.0}, "S_to_that_A": 2.57, "host_atoms_well_off_their_sites": 1, "over_the_lowest_form_eV": {"r²SCAN": 0.55}}, {"form": "C", "S": {"height_A": 0.58, "neighbours_A": {"Ag": [2.65, 2.7, 2.72, 2.73, 2.75, 2.88, 2.93, 3.06, 3.07, 3.16]}, "next_atom_beyond_those_A": 3.8, "Voronoi_volume_A3": 17.9, "from_the_nearest_Ag_site_A": 0.13, "Bader_charge_e": -0.71}, "Ag_atom_farthest_off_a_site": {"height_A": 0.55, "neighbours_A": {"Ag": [2.59, 2.59, 2.65, 2.69, 2.7, 2.72, 2.75, 2.85, 3.14, 3.35]}, "next_atom_beyond_those_A": 3.74, "Voronoi_volume_A3": 16.3, "from_the_nearest_Ag_site_A": 2.14}, "S_to_that_A": 4.03, "host_atoms_well_off_their_sites": 1, "over_the_lowest_form_eV": {"r²SCAN": 0.61}}], "lowest_form_over_the_lowest_state_of_S_here_eV": {"r²SCAN": 0.18, "PBEsol": 0.17, "RPBE": 0.12}, "main_hops": [{"hop": 1, "between_forms": ["A", "A"], "atoms_that_move_A": [["S", 2.92]], "S_at_the_top": {"height_A": 0.69, "neighbours_A": {"Ag": [2.41, 2.42, 2.54, 2.61, 2.63, 2.74, 2.76]}, "next_atom_beyond_those_A": 3.49, "Voronoi_volume_A3": 16.2, "Bader_charge_e": -0.68}, "top_over_its_two_ends_eV": {"r²SCAN": [0.38, 0.38]}, "top_over_the_lowest_form_eV": {"r²SCAN": 0.38}}, {"hop": 2, "between_forms": ["A", "C"], "atoms_that_move_A": [["S", 2.63], ["Ag", 2.56], ["Ag", 2.39]], "S_at_the_top": {"height_A": 0.36, "neighbours_A": {"Ag": [2.5, 2.55, 2.55, 2.57, 2.58, 2.63, 2.96]}, "next_atom_beyond_those_A": 3.43, "Voronoi_volume_A3": 16.2, "Bader_charge_e": -0.69}, "top_over_its_two_ends_eV": {"r²SCAN": [0.87, 0.26]}, "top_over_the_lowest_form_eV": {"r²SCAN": 0.87}}, {"hop": 3, "between_forms": ["C", "B"], "atoms_that_move_A": [["Ag", 2.72], ["Ag", 2.65], ["Ag", 1.99]], "Ag_at_the_top": {"height_A": 1.78, "neighbours_A": {"Ag": [2.66, 2.67, 2.7, 2.71, 2.81, 2.84, 2.93, 3.12], "S": [2.81]}, "next_atom_beyond_those_A": 3.54, "Voronoi_volume_A3": 17.9, "Bader_charge_e": 0.05}, "top_over_its_two_ends_eV": {"r²SCAN": [0.33, 0.39]}, "top_over_the_lowest_form_eV": {"r²SCAN": 0.94}}], "lowest_route_along_[1-10]": {"hops_in_a_repeat": 1, "repeat_A": {"[1-10]": 2.9, "[11-4]": 0.0}, "highest_hop": 1, "migration_barrier_eV": {"r²SCAN": 0.38, "PBEsol": 0.42, "RPBE": 0.32}}, "lowest_route_along_[11-4]": {"highest_hop": 3, "migration_barrier_eV": {"r²SCAN": 0.94, "PBEsol": 1.12, "RPBE": 0.86}}}], "result": {"in the perfect crystal": {"carried_in_r²SCAN_by": "S in place of Ag, with one Ag vacancy", "activation_energy_eV": {"r²SCAN": 1.14, "PBEsol": 1.38, "RPBE": 0.9}}, "along [1-10]": {"carried_in_r²SCAN_by": "S in place of Ag, with one Ag vacancy", "activation_energy_eV": {"r²SCAN": 0.54, "PBEsol": 0.59, "RPBE": 0.4}}, "along [11-4]": {"carried_in_r²SCAN_by": "S in place of Ag, with one Ag vacancy", "activation_energy_eV": {"r²SCAN": 0.92, "PBEsol": 1.03, "RPBE": 0.74}}, "segregation_energy_eV_negative_if_bound": {"r²SCAN": -0.39, "PBEsol": -0.44, "RPBE": -0.35}, "easiest_top_over_the_lowest_state_in_the_perfect_crystal_eV": {"r²SCAN": 0.15, "PBEsol": 0.16, "RPBE": 0.05}, "easiest_direction_less_the_perfect_crystal_eV": {"r²SCAN": -0.6, "PBEsol": -0.79, "RPBE": -0.5}, "agreement": "The methods agree on the sign. In r²SCAN, PBEsol and RPBE the activation energy is lower along the boundary. They span 0.29 eV, or 37% of the largest.", "with_the_segregation_energy_counted": {"about": "That difference plus the segregation energy is the change in the activation energy of the flux of S, while it's dilute and in equilibrium with the perfect crystal. A strongly bound one soon fills its sites, and then gains less.", "easiest_direction_less_the_perfect_crystal_eV": {"r²SCAN": -0.99, "PBEsol": -1.23, "RPBE": -0.85}, "agreement": "The methods agree on the sign. In r²SCAN, PBEsol and RPBE that flux has a lower activation energy along the boundary. They span 0.38 eV, or 31% of the largest."}, "log10_rates": {"about": "The common logarithm of (kT/h) exp(−E/kT), per second, with that activation energy as E. The prefactor is assumed, and entropies and correlation are left out, so it may be off by a few powers of ten.", "at_100_C": {"easiest direction": {"r²SCAN": 5.6, "PBEsol": 4.9, "RPBE": 7.5, "spread": 2.6}, "perfect crystal": {"r²SCAN": -2.5, "PBEsol": -5.7, "RPBE": 0.7, "spread": 6.4}}, "at_400_C": {"easiest direction": {"r²SCAN": 9.1, "PBEsol": 8.7, "RPBE": 10.2, "spread": 1.5}, "perfect crystal": {"r²SCAN": 4.6, "PBEsol": 2.8, "RPBE": 6.4, "spread": 3.6}}}}, "structures": {"of": "S in place of Ag, with one Ag vacancy, at the boundary, relaxed in r²SCAN", "cell_A": [[8.7081, 0.0, 0.0], [0.0, 8.7081, 0.0], [0.0, 0.0, 27.9773]], "boundary_at_z_A": 13.99, "symbols": "Ag Ag Ag Ag Ag Ag Ag Ag Ag Ag Ag Ag Ag Ag Ag Ag Ag Ag Ag Ag Ag Ag Ag Ag Ag Ag Ag Ag Ag Ag Ag Ag Ag Ag Ag Ag Ag Ag Ag Ag Ag Ag Ag Ag Ag Ag Ag Ag Ag Ag Ag Ag Ag Ag Ag Ag Ag Ag Ag Ag Ag Ag Ag Ag Ag Ag Ag Ag Ag Ag Ag Ag Ag Ag Ag Ag Ag Ag Ag Ag Ag Ag Ag Ag Ag Ag Ag Ag Ag Ag Ag Ag Ag Ag Ag Ag Ag Ag Ag Ag Ag Ag Ag Ag Ag Ag Ag Ag Ag Ag Ag Ag Ag Ag Ag Ag Ag Ag S", "lowest_form_A": [[1.45, 1.01, 0.62], [0.0, 3.36, 1.22], [1.45, 5.84, 1.8], [0.0, 1.49, 26.17], [1.45, 7.72, 26.75], [0.0, 5.37, 27.36], [4.35, 1.01, 0.62], [2.9, 3.36, 1.22], [4.35, 5.84, 1.8], [2.9, 1.49, 26.17], [4.35, 7.72, 26.75], [2.9, 5.37, 27.36], [7.26, 1.01, 0.62], [5.8, 3.36, 1.22], [7.26, 5.84, 1.8], [5.8, 1.49, 26.17], [7.26, 7.72, 26.75], [5.8, 5.37, 27.36], [0.0, 8.21, 2.56], [1.45, 1.94, 3.31], [0.0, 4.4, 3.92], [1.45, 6.81, 4.61], [-0.0, 0.51, 5.35], [1.45, 2.96, 6.01], [-0.0, 5.38, 6.69], [1.44, 7.79, 7.4], [-0.01, 1.52, 8.07], [1.45, 3.96, 8.77], [-0.01, 6.35, 9.48], [1.45, 8.82, 10.14], [-0.01, 2.51, 10.76], [1.46, 4.92, 11.65], [-0.01, 7.38, 12.17], [1.5, 1.11, 12.96], [1.5, 7.57, 14.58], [0.04, 5.27, 15.12], [1.52, 2.82, 15.67], [0.03, 0.46, 16.47], [1.47, 6.7, 17.2], [0.01, 4.27, 17.82], [1.46, 1.91, 18.5], [0.02, 8.2, 19.25], [1.46, 5.75, 19.89], [0.0, 3.34, 20.58], [1.46, 0.96, 21.29], [0.01, 7.24, 21.98], [1.46, 4.8, 22.63], [0.0, 2.4, 23.37], [1.46, 0.01, 24.05], [0.0, 6.26, 24.67], [1.45, 3.84, 25.42], [2.9, 8.21, 2.56], [4.35, 1.94, 3.3], [2.9, 4.4, 3.92], [4.35, 6.81, 4.61], [2.9, 0.51, 5.35], [4.35, 2.96, 5.99], [2.89, 5.38, 6.68], [4.34, 7.78, 7.4], [2.89, 1.52, 8.07], [4.34, 3.95, 8.73], [2.87, 6.35, 9.46], [4.34, 8.79, 10.12], [2.91, 2.54, 10.83], [4.3, 4.98, 11.51], [2.88, 7.36, 12.17], [4.31, 1.07, 12.88], [4.35, 7.62, 14.59], [3.07, 5.04, 14.27], [4.34, 2.82, 15.74], [2.91, 0.46, 16.48], [4.34, 6.74, 17.25], [2.91, 4.3, 17.74], [4.36, 1.89, 18.53], [2.9, 8.2, 19.25], [4.36, 5.75, 19.9], [2.91, 3.34, 20.57], [4.36, 0.95, 21.3], [2.91, 7.24, 21.97], [4.36, 4.8, 22.63], [2.91, 2.4, 23.37], [4.36, 0.0, 24.06], [2.91, 6.26, 24.67], [4.36, 3.84, 25.43], [5.8, 8.21, 2.55], [7.26, 1.94, 3.3], [5.8, 4.4, 3.92], [7.26, 6.8, 4.61], [5.8, 0.5, 5.34], [7.25, 2.96, 5.99], [5.8, 5.38, 6.67], [7.25, 7.78, 7.39], [5.8, 1.51, 8.04], [7.25, 3.96, 8.73], [5.8, 6.36, 9.45], [7.25, 8.8, 10.13], [5.78, 2.51, 10.74], [7.23, 4.94, 11.54], [5.82, 7.35, 12.17], [7.21, 1.14, 12.91], [5.59, 3.45, 13.36], [7.28, 7.64, 14.58], [5.8, 5.33, 15.27], [7.22, 2.8, 15.7], [5.82, 0.45, 16.48], [7.29, 6.72, 17.24], [5.82, 4.27, 17.87], [7.27, 1.88, 18.51], [5.82, 8.19, 19.26], [7.27, 5.76, 19.93], [5.82, 3.34, 20.6], [7.26, 0.95, 21.31], [5.81, 7.24, 21.98], [7.26, 4.8, 22.64], [5.81, 2.4, 23.38], [7.26, 0.0, 24.05], [5.81, 6.26, 24.67], [7.26, 3.84, 25.43], [0.16, 3.3, 13.4]], "top_of_the_easiest_route_A": [[1.45, 1.01, 0.62], [0.0, 3.36, 1.22], [1.45, 5.84, 1.8], [0.0, 1.49, 26.17], [1.45, 7.72, 26.75], [0.0, 5.37, 27.36], [4.35, 1.01, 0.62], [2.9, 3.36, 1.22], [4.35, 5.84, 1.8], [2.9, 1.49, 26.17], [4.35, 7.72, 26.75], [2.9, 5.37, 27.36], [7.26, 1.01, 0.62], [5.8, 3.36, 1.22], [7.26, 5.84, 1.8], [5.8, 1.49, 26.17], [7.26, 7.72, 26.75], [5.8, 5.37, 27.36], [0.0, 8.2, 2.55], [1.45, 1.92, 3.3], [0.0, 4.37, 3.92], [1.45, 6.78, 4.59], [-0.0, 0.48, 5.34], [1.44, 2.91, 5.99], [-0.01, 5.34, 6.66], [1.44, 7.74, 7.37], [-0.01, 1.45, 8.08], [1.43, 3.89, 8.72], [-0.01, 6.32, 9.43], [1.45, 8.72, 10.15], [-0.01, 2.38, 10.8], [1.47, 4.9, 11.45], [-0.01, 7.34, 12.16], [1.48, 7.81, 14.51], [-0.01, 5.41, 15.18], [1.45, 2.91, 15.82], [-0.01, 0.54, 16.48], [1.45, 6.82, 17.21], [-0.0, 4.39, 17.88], [1.44, 1.96, 18.55], [-0.0, 8.26, 19.26], [1.45, 5.83, 19.93], [-0.01, 3.4, 20.61], [1.44, 1.0, 21.32], [-0.0, 7.28, 22.0], [1.45, 4.84, 22.65], [-0.0, 2.43, 23.38], [1.45, 0.03, 24.06], [-0.0, 6.28, 24.68], [1.45, 3.85, 25.44], [2.9, 8.2, 2.54], [4.35, 1.92, 3.29], [2.9, 4.37, 3.91], [4.35, 6.78, 4.59], [2.9, 0.47, 5.32], [4.35, 2.91, 5.98], [2.89, 5.34, 6.65], [4.34, 7.72, 7.36], [2.89, 1.45, 8.02], [4.34, 3.9, 8.68], [2.88, 6.29, 9.43], [4.34, 8.69, 10.06], [2.9, 2.42, 10.7], [4.34, 4.82, 11.5], [2.91, 7.25, 12.17], [4.34, 0.98, 12.72], [2.86, 3.23, 13.37], [4.34, 7.73, 14.59], [2.89, 5.38, 15.13], [4.34, 2.92, 15.77], [2.9, 0.55, 16.51], [4.35, 6.82, 17.25], [2.9, 4.37, 17.86], [4.35, 1.96, 18.56], [2.89, 8.26, 19.27], [4.35, 5.82, 19.93], [2.89, 3.4, 20.61], [4.35, 1.0, 21.32], [2.9, 7.28, 21.99], [4.35, 4.84, 22.65], [2.9, 2.43, 23.38], [4.35, 0.03, 24.07], [2.9, 6.28, 24.68], [4.35, 3.85, 25.44], [5.81, 8.2, 2.54], [7.26, 1.92, 3.3], [5.8, 4.37, 3.92], [7.26, 6.78, 4.59], [5.8, 0.47, 5.32], [7.26, 2.91, 5.99], [5.8, 5.34, 6.65], [7.24, 7.74, 7.37], [5.8, 1.45, 8.03], [7.26, 3.89, 8.72], [5.8, 6.29, 9.43], [7.24, 8.72, 10.15], [5.8, 2.42, 10.7], [7.21, 4.9, 11.45], [5.78, 7.25, 12.17], [8.64, 1.19, 13.5], [5.83, 3.22, 13.38], [7.2, 7.79, 14.52], [5.79, 5.38, 15.14], [7.24, 2.91, 15.82], [5.79, 0.55, 16.51], [7.25, 6.81, 17.22], [5.8, 4.37, 17.86], [7.26, 1.96, 18.56], [5.8, 8.26, 19.27], [7.25, 5.83, 19.93], [5.8, 3.4, 20.61], [7.25, 1.0, 21.32], [5.8, 7.28, 22.0], [7.25, 4.84, 22.65], [5.8, 2.43, 23.38], [7.25, 0.03, 24.06], [5.8, 6.28, 24.68], [7.26, 3.85, 25.44], [-0.0, 3.67, 13.26]]}, "notes_on_the_results": {"doubts": ["For S as an interstitial, or on a site beside an interstitial Ag atom, at the boundary: its highest hop along [11-4] moves 3 atoms at once, by 7.4 Å in all, in a cell only 8.7 Å wide, so its barrier may depend on that width."]}, "run_times": ["search for forms and paths on the learned potential PET-MAD, 25 runs (107 to 121 atoms): 2 to 1,679 s each on 8 vCPUs (AMD EPYC, Intel Xeon).", "search for forms and paths on the learned potential PET-MAD, 2 runs (119 to 121 atoms): 2,641 to 2,809 s each on 16 vCPUs (AMD EPYC).", "r²SCAN relaxations of forms, paths and saddles in the DFT code, 79 runs (107 to 121 atoms): 152 to 4,260 s each on 8 vCPUs (AMD EPYC, AMD EPYC 9755, Intel Xeon).", "r²SCAN single point, with a search for lower electronic states, in the DFT code, 23 runs (108 to 121 atoms): 186 to 1,473 s each on 16 vCPUs (AMD EPYC, AMD EPYC 9755, Intel Xeon, Intel Xeon 6975P-C).", "PBEsol stresses of the perfect crystal, for its lattice, in the DFT code (1 atoms): 7 s on 16 vCPUs (AMD EPYC).", "PBEsol single point, with a search for lower electronic states, in the DFT code, 12 runs (108 to 121 atoms): 62 to 859 s each on 16 vCPUs (AMD EPYC, Intel Xeon).", "RPBE stresses of the perfect crystal, for its lattice, in the DFT code (1 atoms): 5 s on 16 vCPUs (AMD EPYC).", "RPBE single point, with a search for lower electronic states, in the DFT code, 12 runs (108 to 121 atoms): 65 to 884 s each on 16 vCPUs (AMD EPYC, Intel Xeon).", "r²SCAN single point, with a search for lower electronic states, in the DFT code, 8 runs (107 to 120 atoms): 29 to 35 s each on one H200.", "PBEsol single point, with a search for lower electronic states, in the DFT code, 5 runs (107 to 109 atoms): 19 to 23 s each on one H200.", "RPBE single point, with a search for lower electronic states, in the DFT code, 5 runs (107 to 109 atoms): 12 to 17 s each on one H200."]}